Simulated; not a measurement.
{"reaction": "Co(CH2CHCH2)(CO)3 + SiH4 → Co(SiH3)(CO)3 + CH3CHCH2", "what": "Silylation in the gas: the SiH3 of SiH4 takes the place of CH2CHCH2 on Co, and that leaves with its H.", "abbreviations": {"CH2CHCH2": "allyl"}, "about": "One reaction of two uncharged molecules in the gas. The first is a precursor for atomic layer or chemical vapour deposition, a fragment of one or the product of its earlier exchanges, and the other a co-reactant, etchant, by-product or radical that it may meet. Such reactions run where doses overlap, and are only analogues of those on a surface. The reaction was listed by rule, so the same pair may react faster in another way, and its molecules may never have been made. Each is taken as a monomer, though some, such as BH3 and many of Al's, dimerise. Formulas show which atoms are joined, and no multiple bonds.", "method": {"program": "PySCF 2.15.1, in Gaussian basis sets with density fitting. Elements beyond Kr have scalar-relativistic core potentials, and lighter ones no relativity.", "search": "The learned potential OrbMol-v2 searched each molecule's shapes, conformers and spins. It sought the path from random guesses with the bonds half made, and by drawing the free molecules together, and followed each saddle down on both sides. Isomers of one complex are taken to interconvert freely.", "structures": "The lowest few forms of each molecule and the lowest path's saddles were relaxed in ωB97X-D3(BJ), in def2-TZVP with def2-SVP on C and H. So were that path's intermediates, and the reactants' complex and the deepest one where the potential binds them by over 34 kJ/mol, in one whole spin. That functional also gave the harmonic vibrations (by finite differences), the dipoles, the Mayer bond orders and the Hirshfeld charges, whose free atoms are spherical, spin-restricted Hartree–Fock ones.", "energies": "Single points on those structures in def2-TZVPD, with no counterpoise correction. ωB97M-V is the main method, and each molecule has the spin that is lowest in it. Open shells are unrestricted, and so is a singlet saddle, pair's complex or molecule with a partly filled d shell, where ωB97X-D3(BJ) finds that lower. Those states were tested for stability only in that functional, from which the others start. The d⁰ molecules of Cr, Ru and Os were tested too, unless a doubt says otherwise, but are taken as open shells only where all four functionals prefer that by 8 kJ/mol or more, since exact exchange favours it. Other singlet molecules are restricted and untested. r²SCAN has no exact exchange, and usually puts barriers too low. Spin–orbit coupling is left out, but for the levels of free O, OH and halogen atoms, which are from separate first-order PBE0 runs in our DFT code.", "CCSD(T)": "On restricted Hartree–Fock orbitals with a frozen core, in def2-TZVPP, plus MP2's change on going to def2-QZVPP. It isn't extrapolated to a complete basis. Transition metals' outer s and p shells, and the d shells of Ga to Br and In to I, are correlated in these valence bases with no counterpoise correction, which overbinds their saddles and complexes (by up to 26 kJ/mol, or 39%, in a few tests in MP2).", "thermal_terms": "Ideal gases at 1 bar, of rigid rotors with unscaled harmonic vibrations, each in one conformer. The entropy of modes under about 100 cm⁻¹ is damped by Grimme's formula. All the methods share these terms.", "rates": "Transition-state theory from the free reactants over each saddle, with Eckart's tunnelling. That is in series with their meeting, as hard spheres 5 Å across, and with the products' parting, by detailed balance with such a meeting (or for a single product, with its falling apart at kT/h). They're forward rates, in the limit of high pressure, with any complex in a steady state. An error of 10 kJ/mol changes one eightfold at 300 °C. The shared entropies' error can be tenfold too, and isn't in the spread."}, "known_errors": ["Against measurements on small molecules, ωB97M-V missed three of our five marks. Its reaction enthalpies are off by 7 kJ/mol on average (8%) in 27 cases with no transition metal, which passed, and by 20 (24%) in 14 with one, which missed. Its 16 rates of abstraction are off threefold on average, which passed. Its 12 other rates are off twentyfold, and their changes between like cases by 106%, which missed. The worst are its only two of transition metals: Ti(NMe2)4 with NH3 is ten million times too slow, for no known reason, and Fe(CO)4 with H2, which changes spin, 20,000 times too fast. Its 20 activation energies are off by 7 kJ/mol (42%), which missed. In that order CCSD(T), which lacks that Ti case, is off by 6%, 16%, elevenfold, eightfold and 21%. Four more cases have no calculated rate. Nearly all the rates are of silanes and germanes, and none is of Mo, W, Ru, Rh or Ir, nor of an exchange between centres, a silylation, an addition to an oxo or a transfer of O.", "In 47 random cases with a rate, most of them small, a separate search from other random starts gave one over ten times higher in 1 (2%), by 300,000 times, and over ten times lower in 2.", "DFT refines only the potential's lowest saddle for a stage, unless that fails. "], "molecules": {"Co(CH2CHCH2)(CO)3": {"spin": "singlet", "reacting_bonds": ["Co–C 1.99 Å, order 0.48; summed over that group's 3 donor atoms, 1.93"], "charges_e": ["Co -0.02"], "dipole_D": 1.75, "symmetry_number": 1}, "SiH4": {"spin": "singlet", "reacting_bonds": ["H–Si 1.48 Å, order 0.96"], "dipole_D": 0.0, "symmetry_number": 12}, "Co(SiH3)(CO)3": {"spin": "singlet", "reacting_bonds": ["Co–Si 2.32 Å, order 0.73"], "charges_e": ["Co -0.08"], "dipole_D": 1.09, "symmetry_number": 2}, "CH3CHCH2": {"spin": "singlet", "reacting_bonds": ["H–C 1.10 Å, order 0.96"], "dipole_D": 0.39, "symmetry_number": 1}}, "reaction_enthalpy_at_298_K_kJ_mol": {"ωB97M-V": 33.8, "PW6B95-D3(BJ)": 24.0, "PBE0-D3(BJ)": 25.7, "r²SCAN-D4": 53.5, "CCSD(T)": 66.9, "range": "42.9 kJ/mol, 105% of their mean size", "signs": "agree"}, "of_which_zero_point_kJ_mol": 4.2, "reaction_entropy_at_298_K_J_mol_K": 57.9, "ωB97M-V_reaction_free_energy_at_1_bar_kJ_mol": {"100 °C": 12.4, "200 °C": 6.9, "300 °C": 1.5, "400 °C": -3.8}, "paths": [{"whole_spin": "singlet", "tries": 152, "path": "The lowest found. A lower one may exist.", "stages": [{"saddle_between": "the reactants' complex and the products' complex, by descents on the potential, whose saddle is like this one", "imaginary_mode_cm-1": "752i", "enthalpy_over_the_free_reactants_at_298_K_kJ_mol": {"ωB97M-V": 92.4, "PW6B95-D3(BJ)": 99.8, "PBE0-D3(BJ)": 86.7, "r²SCAN-D4": 89.2, "range": "13.1 kJ/mol, 14% of their mean size", "signs": "agree"}, "of_which_zero_point_kJ_mol": 4.1, "entropy_at_298_K_J_mol_K": -138.3, "parting": ["Co–C 2.11 Å, order 0.62; summed over that group's 3 donor atoms, 0.74", "H–Si 2.49 Å, order 0.05"], "forming": ["Co–Si 2.28 Å, order 0.81", "H–C 1.60 Å, order 0.29"], "other_bonds_between_the_two": ["Co–H 1.46 Å, order 0.58"], "charge_on_the_first_reactants_atoms_e": 0.02, "structure_Å": "Co 0.00 0.00 0.00; C 0.35 -2.08 -0.13; H 1.09 -2.48 0.58; H 0.68 -2.38 -1.14; C -1.00 -2.66 0.15; H -1.77 -2.47 -0.61; C -1.32 -3.39 1.22; H -0.58 -3.61 2.00; H -2.33 -3.79 1.36; C -0.64 0.04 -1.70; O -1.01 0.04 -2.77; C -1.54 0.11 0.95; O -2.49 0.18 1.57; C 0.83 1.58 0.02; O 1.39 2.57 0.03; Si 0.95 -0.24 2.06; H 2.40 -0.56 1.94; H 0.30 -1.35 2.80; H 1.20 -0.74 -0.37; H 0.83 0.98 2.91"}], "lowest_complexes_found": [{"what": "the products' complex", "enthalpy_over_the_free_reactants_at_298_K_kJ_mol": {"ωB97M-V": -63.5, "PW6B95-D3(BJ)": -59.6, "PBE0-D3(BJ)": -74.0, "r²SCAN-D4": -69.1, "range": "14.4 kJ/mol, 22% of their mean size", "signs": "agree"}, "entropy_at_298_K_J_mol_K": -139.9, "parting": ["Co–C 2.09 Å, order 0.57; summed over that group's 3 donor atoms, 1.15", "H–Si 4.46 Å, order 0.00"], "forming": ["Co–Si 2.29 Å, order 0.81", "H–C 1.10 Å, order 0.96"], "other_bonds_between_the_two": ["C–Si 2.65 Å, order 0.13"], "charge_on_the_first_reactants_atoms_e": 0.0}]}], "rates": {"°C": [100, 200, 300, 400], "log10_rate_constant_cm3_per_molecule_and_s": {"ωB97M-V": [-26.4, -23.6, -21.7, -20.3], "PW6B95-D3(BJ)": [-27.5, -24.4, -22.4, -20.9], "PBE0-D3(BJ)": [-25.6, -23.0, -21.2, -19.9], "r²SCAN-D4": [-26.0, -23.2, -21.4, -20.1], "range": [1.9, 1.4, 1.2, 1.0]}, "ωB97M-V_log10_chance_per_collision": [-17.1, -14.3, -12.4, -11.1], "ωB97M-V_limited_at_300_°C_by": "a saddle", "ωB97M-V_tunnelling_factor_at_the_highest_saddle": [1.5, 1.3, 1.2, 1.1]}, "doubts": ["Some of these results are doubtful; see the notes after them."], "notes_on_the_results": {"doubts": ["CCSD(T) is unsure for Co(CH2CHCH2)(CO)3, whose T1 diagnostic is 0.052.", "CCSD(T) is unsure for Co(SiH3)(CO)3, whose T1 diagnostic is 0.052.", "On the potential the singlet saddle's descent towards the reactants stops in a strained form, about 48 kJ/mol over them. The way between the two wasn't sought, so the barrier may be higher."]}, "run_times": ["search over shapes, conformers and spins, with the learned potential OrbMol-v2, 4 runs (5 to 15 atoms): 13 to 78 s each on 4 vCPUs (AMD EPYC, Intel Xeon).", "ωB97X-D3(BJ) relaxations and vibrations, and single points in four functionals, in PySCF, 2 runs (11 to 15 atoms): 1,455 to 2,497 s each on 8 vCPUs (AMD EPYC).", "ωB97X-D3(BJ) relaxations and vibrations, and single points in four functionals, in PySCF, 2 runs (5 to 9 atoms): 24 to 117 s each on 4 vCPUs (AMD EPYC).", "search for a reaction's path, with the learned potential OrbMol-v2, 2 runs (20 atoms): 664 to 1,198 s each on 16 vCPUs (AMD EPYC).", "ωB97X-D3(BJ) saddle search and vibrations, and single points in four functionals, in PySCF (20 atoms): 1,131 s on 16 vCPUs (AMD EPYC).", "ωB97X-D3(BJ) relaxation of a complex, its vibrations, and single points in four functionals, in PySCF (20 atoms): 1,416 s on 16 vCPUs (AMD EPYC).", "CCSD(T) in a triple-zeta basis, and MP2 in that and a quadruple-zeta one, in PySCF (15 atoms): 4,518 s on 32 vCPUs (AMD EPYC).", "CCSD(T) in a triple-zeta basis, and MP2 in that and a quadruple-zeta one, in PySCF, 2 runs (5 to 9 atoms): 38 to 78 s each on 4 vCPUs (AMD EPYC, Intel Xeon).", "CCSD(T) in a triple-zeta basis, and MP2 in that and a quadruple-zeta one, in PySCF (11 atoms): 2,598 s on 16 vCPUs (AMD EPYC)."]}